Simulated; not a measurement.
{"formula": "K2CePd3S6", "space_group": "Fmmm", "property": "effective masses", "method": {"name": "r²SCAN+rVV10 without spin–orbit coupling or phonons, as the bare bands' conductivity masses, averaged over each edge's carriers at 300 K", "program": "The DFT code and BoltzTraP2 26.3.1"}, "notes": ["A carrier's mass is the harmonic mean over directions.", "The distance to the next band is the least at one k-point, among the states within 0.1 eV of the edge.", "Values are capped at 50 mₑ. A heavier mass is only rough, and the interpolation's noise can make it far too light.", "Coordinates of k are in the reciprocal axes of the conventional cell.", "The remaining notes are on the crystal's structure and ground state.", "r²SCAN leaves the 4f electron of trivalent Ce at the Fermi level, which can make an insulator a metal. A partly filled 4f shell has several states in r²SCAN, and a calculation can end in one that is up to 0.1 eV per atom above the lowest."], "caution": "Some of these results are doubtful; see the notes after them.", "structure": {"cell": {"a": 9.762, "b": 13.811, "c": 16.813}, "sites": [["K", "8f", 0.25, 0.25, 0.25], ["K", "8h", 0, 0.2059, 0], ["Ce", "8i", 0, 0, 0.3298], ["Pd", "8g", 0.3258, 0, 0], ["Pd", "16n", 0.1606, 0, 0.1552], ["S", "16m", 0, 0.1171, 0.1954], ["S", "32p", 0.1924, 0.1171, 0.3999]], "relaxed_in": "r²SCAN+rVV10", "starting_structure": "a guess, made by putting other elements into another crystal's structure, and relaxing or resizing it with learned potentials"}, "values": {"electron_mass_mₑ": 10, "electron_masses_by_direction_mₑ": {"along a": 7.1, "along c": 7.1, "along b": "over 50"}, "electron_density_of_states_mass_mₑ": 12, "effective_density_of_conduction_states_at_300_K_per_cm3": 1e+21, "conduction_bottom_at": "Γ", "distance_to_the_next_conduction_band_eV": 0.0, "hole_mass_mₑ": 3.5, "hole_masses_by_direction_mₑ": {"along a": 2.0, "along c": 3.0, "along b": 40}, "hole_density_of_states_mass_mₑ": 6.0, "effective_density_of_valence_states_at_300_K_per_cm3": 3.7e+20, "valence_top_at": "near k = (0.68, 0, 0)", "distance_to_the_next_valence_band_eV": 0.05}, "ground_state": {"method": "r²SCAN+rVV10", "program": "dft", "energy_above_hull_meV_per_atom": 0, "magnetic_order": "none"}, "notes_on_the_results": {"notes": ["Electrons, whose edge lies at Γ: 7.06 mₑ along a, 7.07 along c and 140 along b, with a harmonic mean of 10.3. Their density-of-states mass, with all bands and valleys, is 11.9 mₑ. At the edge's own wavevector, the next band lies 0.13 eV higher. Among the states within 0.1 eV of the edge, that vertical distance falls to zero.", "HSE06 puts the conduction bottom at zone-boundary point k = (0, 1, 1), so the electrons' masses may differ from these.", "The gap of these bands, 0.91 eV, is well under HSE06's with spin–orbit coupling, 1.64, so their edges may be other states than the real ones, or have other shapes.", "The conduction band may be cerium's 4f, which r²SCAN misplaces.", "The remaining notes are on the crystal's structure and ground state.", "At its size, the gap in r²SCAN+rVV10 is typically 20 to 40% too narrow, by our tests, and can be under half the real one.", "Its Ce comes out tetravalent, with no moment, which is doubtful in a compound without N, O, F or Cl: in our tests Ce was trivalent in all 30 such compounds that had a gap and a measured structure, though most of their formulas ask for that. So the real crystal, if it exists, may have moments on Ce, and then a narrower gap or none, whatever the method's usual error."], "on_the_method": {"known_error": "We have no test on bands as narrow as its electrons' and holes', whose masses depend strongly on the functional, and whose real carriers often hop as small polarons."}}, "run_times": {"this_property": ["r²SCAN+rVV10 single point with band energies, 6 runs (24 atoms, 45 k-points): from 11 s (bands at 6 k-points) to 2.3 min (bands at 320 k-points) on 16 vCPUs, summing to 7.2 min.", "BoltzTraP2, band interpolation and Boltzmann transport (24 atoms, 21 bands, 399 irreducible k-points): 14 s on 4 vCPUs (AMD EPYC).", "Together these used 1.9 vCPU-hours."]}}